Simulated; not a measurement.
{"material": "Pmc2₁ AlInN₂(100) [wurtzite (11-20)] on P6₃mc PbI₂(0001) [4H polytype]", "family": "junctions of semiconductors and insulators", "design": {"substrate": "PbI2", "film": "AlInN2", "fit": 1}, "method": "One abrupt interface between two stoichiometric slabs in vacuum, at 0 K, with the film strained to the substrate. Indices are on the axes of each space group's standard setting. Each crystal was relaxed beforehand in r²SCAN+rVV10 in VASP. The learned potential PET-MAD ranked its faces and endings, and with D3 chose the arrangement, and but for magnetic metals and some other magnets set the film's thinning and inner displacements and each slab's far face, which DFT holds as they are. r²SCAN+rVV10 in our DFT code (PAW, 480 eV, dipole correction) relaxed up to 6 Å on each side of the interface, and the same atoms of each slab alone, for up to three pairs of endings. The values are those of the pair with the highest work of separation less the cost of its two cuts, which is the potential's less what the bare slabs gain in DFT. Band edges are those of the unstrained bulk crystals in HSE06, plus any spin–orbit shift, lined up by the atoms' potentials in each slab's middle, and followed to the interface along any field there. The spin–orbit shifts of PbI₂ are HSE06's own, on that build. They're how far the whole zone's edges move, against the mean potential, when the coupling is turned on. The spin–orbit shifts of AlInN₂ are from r²SCAN in VASP.", "check_against_measurements": {"summary": "The valence offsets were compared with published measurements on 103 pairs, whatever face was measured, and the conduction offsets on 40, many of them derived from measured gaps. They were 0.91 and 0.93 eV off (root mean square). Half of the valence offsets were within 0.38 eV, but 19 missed by over 1 eV, and the worst by 3.9 eV. Sorted afterwards, those with a face that is said to be made neutral by a partly filled plane, or with a warning of a field, did no better than predicting no change, and those with a gap of over 6 eV were about 1.2 eV off. The work and the dipole are unchecked. About a fifth of the library was added after this comparison: most of its magnets, ordered alloys and semimetals, every crystal of over 24 atoms, and those with Pr, Nd or a noble gas.", "properties": {"valence offset": {"bar": "missed, with a mean error in a change of 0.92 eV, against a bar of 0.35 and 1.76 for predicting no change", "least_change_taken_as_resolved": "0.95 eV"}, "conduction offset": {"bar": "missed, with a mean error in a change of 0.70 eV, against a bar of 0.35 and 1.42 for predicting no change", "least_change_taken_as_resolved": "0.95 eV"}}}, "warnings": ["Under this face, AlInN₂'s ordered cell has planes with unlike shares of In and Al, where a random alloy's are alike. So its bare levels and the values belong to this ordering and ending, and needn't be the alloy's.", "AlInN₂ is a small ordered cell, which stands for a crystal whose mixed atoms are usually disordered. Its gap and band edges may differ from a random one's by a few tenths of an eV.", "Nothing tests how far the two crystals would react in time, or whether this interface could be grown. Other faces, endings or oxygen contents can give very different values."], "caution": "Some of these results are doubtful; see the notes after them.", "substrate": {"formula": "PbI2", "space_group": "P6_3mc", "lattice_lengths_A": [4.57, 4.57, 14.122], "face": "(0001)", "cells_in_the_ending": 1, "outer_planes_before_relaxing": "I, Pb at 1.9 Å", "on_the_relaxed_bare_face": "each element's outermost atom lies at a depth of 0.0 Å for I and 1.9 Å for Pb", "hse06_gap_eV": 2.05, "r2scan_rvv10_gap_without_spin_orbit_coupling_eV": 2.59, "spin_orbit_coupling_included": true, "bare_ionisation_energy_eV": 6.44, "bare_electron_affinity_eV": 4.39}, "film": {"formula": "AlInN2", "space_group": "Pmc2_1", "lattice_lengths_A": [3.288, 5.762, 5.368], "face": "(100)", "cells_in_the_ending": 1, "outer_planes_before_relaxing": "Al₂N₂, In₂N₂ at 1.6 Å", "on_the_relaxed_bare_face": "each element's outermost atom lies at a depth of 0.0 Å for N, 0.3 Å for Al and 1.6 Å for In", "note": "The lattice lengths are the unstrained crystal's, and the bare levels the strained film's.", "hse06_gap_eV": 2.51, "r2scan_rvv10_gap_without_spin_orbit_coupling_eV": 1.75, "spin_orbit_coupling_included": true, "bare_ionisation_energy_eV": 6.85, "bare_electron_affinity_eV": 4.34}, "fit": "4 cells of AlInN₂(100) on 7 of PbI₂(0001), with [01-2] along [5-4-10], in 126.6 Å² and 276 atoms; the film is strained by +4.9% and −2.5% in the plane and −0.8% along its normal", "values": {"valence_offset_eV": -0.06, "conduction_offset_eV": 0.41, "work_of_separation_J_per_m2": 0.37, "shortest_distance_across_A": 2.36, "interface_dipole_eV": 0.35, "alignment": "between types I and II, as the two valence edges are nearly level"}, "standard_errors": {}, "definitions": {"valence_offset_eV": "The film's valence edge less the substrate's.", "conduction_offset_eV": "The film's conduction edge less the substrate's.", "work_of_separation_J_per_m2": "The energy to part the interface into two relaxed slabs, with the film still strained.", "shortest_distance_across_A": "The shortest distance between an atom of the substrate and one of the film.", "interface_dipole_eV": "How far joining raises the film's levels against the substrate's, from where a common vacuum level puts them."}, "search": ["the learned potential PET-MAD, with D3's dispersion, relaxed 64 placings of 2 pairs of endings, and has a work of separation of 0.35 J/m² for this one", "PbI₂ ends, before relaxing and in one cell of its face, in I, Pb at 1.9 Å", "AlInN₂ ends, before relaxing and in one cell of its face, in Al₂N₂, In₂N₂ at 1.6 Å", "this PbI₂ is the 4H polytype, with four planes of anions to a repeat", "AlInN₂'s indices are on its ordered cell's axes, and its (100) is the (11-20) face of its parent wurtzite"], "other_endings": ["in the same DFT with AlInN₂ ending in In₂N₂, Al₂N₂ at 1.6 Å, which ranks 0.02 J/m² behind: valence offset +1.20 eV, conduction offset +1.67 eV, dipole +0.50 eV and work of separation 0.34 J/m², with a bare ionisation energy of 5.74 eV for AlInN₂ and In–I nearest across (its joined cell's furthest atom, of I, moved 0.24 Å)"], "bonding": "shortest distance across 2.36 Å (N–Pb, the film's atom first); contacts within 1.17 times their covalent radii and 0.7 Å of both atoms' shortest: N–Pb 0.8 per nm² at 2.36 Å, Al–I 2.4 per nm² at 2.88–3.01 Å", "structure": {"cell_A": [[-2.285, 11.872, 0.0], [-9.139, -7.915, 0.0], [0.0, 0.0, 60.48]], "symbols": "I Pb I I Pb I I Pb I I Pb I I Pb I I Pb I I Pb I I Pb I I Pb I I Pb I I Pb I I Pb I I Pb I I Pb I I Pb I I Pb I I Pb I I Pb I I Pb I I Pb I I Pb I I Pb I I Pb I I Pb I I Pb I I Pb I I Pb I I Pb I In In N N Al Al N N In In N N Al Al N N In In N N Al Al N N In In N N Al Al N N In In N N Al Al N N In In N N Al Al N N In In N N Al Al N N In In N N Al Al N N In In N N Al Al N N In In N N Al Al N N In In N N Al Al N N In In N N Al Al N N In In N N Al Al N N In In N N Al Al N N In In N N Al Al N N In In N N Al Al N N In In N N Al Al N N In In N N Al Al N N In In N N Al Al N N In In N N Al Al N N In In N N Al Al N N In In N N Al Al N N In In N N Al Al N N In In N N Al Al N N", "substrate_atoms": 84, "positions_from_the_learned_potential_A": [[-6.86, -1.32, 7.62], [-4.57, -2.64, 9.5], [-6.86, -3.96, 11.38], [-4.57, -2.64, 14.71], [-6.85, -1.32, 16.59], [-6.85, -3.96, 18.47], [-6.85, -1.32, 21.77], [-4.57, -2.64, 23.65], [-6.85, -3.96, 25.53], [-4.1, -2.73, 29.32], [-6.68, -1.43, 30.53], [-6.91, -3.81, 32.66], [-9.14, 2.63, 7.62], [-6.86, 1.31, 9.5], [-9.14, -0.0, 11.38], [-6.85, 1.32, 14.71], [-9.14, 2.64, 16.59], [-9.14, 0.0, 18.47], [-9.14, 2.64, 21.77], [-6.85, 1.32, 23.65], [-9.14, 0.0, 25.53], [-6.89, 1.32, 28.73], [-9.04, 2.64, 30.59], [-9.13, -0.09, 32.14], [-4.57, 2.63, 7.62], [-2.29, 1.31, 9.5], [-4.57, -0.0, 11.38], [-2.28, 1.32, 14.71], [-4.57, 2.64, 16.59], [-4.57, 0.0, 18.47], [-4.57, 2.64, 21.77], [-2.28, 1.32, 23.65], [-4.57, 0.0, 25.53], [-2.05, 1.09, 28.97], [-4.41, 2.52, 30.47], [-5.04, 0.05, 32.93], [-6.86, 6.59, 7.62], [-4.57, 5.27, 9.5], [-6.86, 3.95, 11.38], [-4.57, 5.28, 14.71], [-6.85, 6.6, 16.59], [-6.85, 3.96, 18.47], [-6.85, 6.6, 21.77], [-4.57, 5.28, 23.65], [-6.85, 3.96, 25.53], [-4.76, 5.19, 28.87], [-6.72, 6.62, 31.1], [-6.58, 3.6, 32.54], [-9.14, -5.28, 7.62], [-9.14, 5.27, 9.5], [-2.29, 11.87, 11.38], [-9.14, 5.28, 14.71], [-9.14, -5.28, 16.59], [0.0, 0.0, 18.47], [-9.14, -5.28, 21.77], [-9.14, 5.28, 23.65], [0.0, 0.0, 25.53], [-8.88, 5.47, 29.02], [-9.12, -5.2, 30.62], [-8.82, -7.34, 32.99], [-2.29, 6.59, 7.62], [-9.14, -2.64, 9.5], [-2.29, 3.95, 11.38], [-9.14, -2.64, 14.71], [-2.28, 6.6, 16.59], [-2.28, 3.96, 18.47], [-2.28, 6.6, 21.77], [-9.14, -2.64, 23.65], [-2.28, 3.96, 25.53], [-9.0, -2.67, 28.63], [-2.17, 6.69, 30.21], [-2.34, 4.11, 32.29], [-2.29, -1.32, 7.62], [-2.29, 9.23, 9.5], [-4.57, 7.91, 11.38], [-2.28, 9.23, 14.71], [-2.28, -1.32, 16.59], [-4.57, 7.92, 18.47], [-2.28, -1.32, 21.77], [-2.28, 9.23, 23.65], [-4.57, 7.92, 25.53], [-2.28, 9.48, 28.88], [-2.15, -1.28, 32.57], [-4.02, 7.52, 32.91], [-8.68, -5.23, 52.83], [-4.34, 1.57, 52.83], [-0.36, 0.78, 52.86], [-4.88, -0.43, 52.86], [-1.45, 0.61, 51.34], [-2.41, 3.72, 51.34], [-2.24, -1.1, 51.36], [-2.85, 1.89, 51.36], [-8.76, -5.15, 49.69], [-4.23, 1.6, 49.69], [-0.42, 0.74, 49.68], [-4.85, -0.49, 49.68], [-1.47, 0.59, 48.07], [-2.4, 3.7, 48.07], [-2.23, -1.14, 48.07], [-2.87, 1.88, 48.07], [-8.75, -5.16, 46.44], [-4.22, 1.61, 46.44], [-0.42, 0.72, 46.44], [-4.84, -0.48, 46.43], [-1.47, 0.59, 44.81], [-2.4, 3.7, 44.8], [-2.23, -1.14, 44.81], [-2.87, 1.88, 44.81], [-8.75, -5.16, 43.18], [-4.22, 1.61, 43.18], [-0.42, 0.72, 43.18], [-4.84, -0.48, 43.17], [-1.47, 0.59, 41.54], [-2.4, 3.7, 41.54], [-2.23, -1.14, 41.54], [-2.87, 1.88, 41.54], [-8.75, -5.16, 39.91], [-4.22, 1.61, 39.91], [-0.42, 0.72, 39.92], [-4.84, -0.48, 39.91], [-1.47, 0.59, 38.32], [-2.39, 3.69, 38.32], [-2.21, -1.14, 38.23], [-2.88, 1.87, 38.27], [-8.71, -5.16, 36.61], [-4.22, 1.65, 36.57], [-0.41, 0.73, 36.71], [-4.82, -0.43, 36.71], [-1.58, 0.65, 35.26], [-2.21, 3.57, 35.29], [-2.21, -1.05, 34.9], [-2.82, 1.91, 35.03], [-3.54, 9.61, 52.83], [-6.06, -3.37, 52.83], [-4.36, 7.7, 52.86], [-6.6, -5.37, 52.86], [-5.44, 7.54, 51.34], [-4.13, -1.23, 51.34], [-6.23, 5.83, 51.36], [-4.56, -3.06, 51.36], [-3.61, 9.7, 49.69], [-5.94, -3.34, 49.69], [-4.42, 7.66, 49.68], [-6.56, -5.44, 49.68], [-5.46, 7.51, 48.07], [-4.12, -1.24, 48.07], [-6.22, 5.79, 48.07], [-4.58, -3.07, 48.07], [-3.61, 9.68, 46.44], [-5.94, -3.34, 46.44], [-4.41, 7.65, 46.44], [-6.56, -5.43, 46.43], [-5.46, 7.51, 44.81], [-4.12, -1.24, 44.8], [-6.22, 5.79, 44.81], [-4.58, -3.07, 44.81], [-3.61, 9.68, 43.18], [-5.94, -3.34, 43.18], [-4.41, 7.65, 43.18], [-6.56, -5.43, 43.17], [-5.46, 7.51, 41.54], [-4.12, -1.24, 41.54], [-6.22, 5.79, 41.54], [-4.58, -3.07, 41.54], [-3.61, 9.68, 39.91], [-5.94, -3.34, 39.91], [-4.41, 7.65, 39.92], [-6.56, -5.43, 39.91], [-5.47, 7.52, 38.32], [-4.11, -1.25, 38.32], [-6.2, 5.79, 38.27], [-4.59, -3.07, 38.27], [-3.59, 9.69, 36.56], [-5.93, -3.32, 36.57], [-4.39, 7.69, 36.69], [-6.56, -5.39, 36.74], [-5.63, 7.54, 35.27], [-4.02, -1.3, 35.28], [-6.24, 5.88, 35.06], [-4.52, -2.99, 35.04], [-6.97, -0.29, 52.83], [-2.63, 6.52, 52.83], [-7.78, -2.19, 52.86], [-3.17, 4.52, 52.86], [-8.87, -2.36, 51.34], [-9.84, 0.75, 51.34], [-9.66, -4.07, 51.36], [-10.28, -1.08, 51.36], [-7.04, -0.2, 49.69], [-2.51, 6.55, 49.69], [-7.85, -2.23, 49.68], [-3.14, 4.46, 49.68], [-8.89, -2.38, 48.07], [-9.83, 0.73, 48.07], [-9.65, -4.11, 48.07], [-10.3, -1.09, 48.07], [-7.04, -0.21, 46.44], [-2.51, 6.55, 46.44], [-7.84, -2.24, 46.44], [-3.13, 4.47, 46.43], [-8.89, -2.38, 44.81], [-9.83, 0.73, 44.8], [-9.65, -4.11, 44.81], [-10.3, -1.09, 44.81], [-7.04, -0.21, 43.18], [-2.51, 6.55, 43.18], [-7.84, -2.24, 43.18], [-3.13, 4.47, 43.17], [-8.89, -2.38, 41.54], [-9.83, 0.73, 41.54], [-9.65, -4.11, 41.54], [-10.3, -1.09, 41.54], [-7.04, -0.21, 39.91], [-2.51, 6.55, 39.91], [-7.84, -2.24, 39.92], [-3.13, 4.47, 39.91], [-8.89, -2.37, 38.33], [-9.82, 0.72, 38.33], [-9.63, -4.1, 38.28], [-10.3, -1.1, 38.28], [-6.98, -0.18, 36.58], [-2.54, 6.56, 36.59], [-7.79, -2.2, 36.71], [-3.13, 4.47, 36.67], [-9.09, -2.38, 35.38], [-9.63, 0.57, 35.38], [-9.59, -4.06, 35.07], [-10.26, -1.06, 35.07], [-5.25, 4.66, 52.83], [-10.05, 3.55, 52.83], [-6.07, 2.76, 52.86], [-10.59, 1.55, 52.86], [-7.16, 2.59, 51.34], [-8.12, 5.7, 51.34], [-7.95, 0.88, 51.36], [-8.56, 3.87, 51.36], [-5.33, 4.75, 49.69], [-9.94, 3.58, 49.69], [-6.13, 2.72, 49.68], [-10.56, 1.49, 49.68], [-7.18, 2.57, 48.07], [-8.12, 5.68, 48.07], [-7.94, 0.84, 48.07], [-8.58, 3.86, 48.07], [-5.32, 4.73, 46.44], [-9.94, 3.58, 46.44], [-6.13, 2.7, 46.44], [-10.56, 1.5, 46.43], [-7.18, 2.57, 44.81], [-8.12, 5.68, 44.8], [-7.94, 0.84, 44.81], [-8.58, 3.86, 44.81], [-5.32, 4.73, 43.18], [-9.94, 3.58, 43.18], [-6.13, 2.7, 43.18], [-10.56, 1.5, 43.17], [-7.18, 2.57, 41.54], [-8.12, 5.68, 41.54], [-7.94, 0.84, 41.54], [-8.58, 3.86, 41.54], [-5.32, 4.73, 39.91], [-9.94, 3.58, 39.91], [-6.13, 2.7, 39.92], [-10.56, 1.5, 39.91], [-7.17, 2.57, 38.31], [-8.1, 5.67, 38.34], [-7.92, 0.84, 38.27], [-8.58, 3.85, 38.28], [-5.29, 4.76, 36.57], [-9.96, 3.58, 36.62], [-6.11, 2.75, 36.68], [-10.58, 1.5, 36.7], [-7.37, 2.62, 35.28], [-7.96, 5.55, 35.4], [-7.91, 0.93, 35.06], [-8.59, 3.92, 35.08]], "relaxed_positions_A": [[-6.86, -1.32, 7.62], [-4.57, -2.64, 9.5], [-6.86, -3.96, 11.38], [-4.57, -2.64, 14.71], [-6.85, -1.32, 16.59], [-6.85, -3.96, 18.47], [-6.85, -1.32, 21.77], [-4.57, -2.64, 23.65], [-6.85, -3.96, 25.53], [-4.09, -2.72, 29.31], [-6.68, -1.45, 30.53], [-6.9, -3.83, 32.65], [-9.14, 2.63, 7.62], [-6.86, 1.31, 9.5], [-9.14, -0.0, 11.38], [-6.85, 1.32, 14.71], [-9.14, 2.64, 16.59], [-9.14, 0.0, 18.47], [-9.14, 2.64, 21.77], [-6.85, 1.32, 23.65], [-9.14, 0.0, 25.53], [-6.88, 1.3, 28.7], [-9.02, 2.63, 30.54], [-9.14, -0.09, 32.11], [-4.57, 2.63, 7.62], [-2.29, 1.31, 9.5], [-4.57, -0.0, 11.38], [-2.28, 1.32, 14.71], [-4.57, 2.64, 16.59], [-4.57, 0.0, 18.47], [-4.57, 2.64, 21.77], [-2.28, 1.32, 23.65], [-4.57, 0.0, 25.53], [-2.06, 1.08, 28.97], [-4.42, 2.52, 30.47], [-5.06, 0.05, 32.91], [-6.86, 6.59, 7.62], [-4.57, 5.27, 9.5], [-6.86, 3.95, 11.38], [-4.57, 5.28, 14.71], [-6.85, 6.6, 16.59], [-6.85, 3.96, 18.47], [-6.85, 6.6, 21.77], [-4.57, 5.28, 23.65], [-6.85, 3.96, 25.53], [-4.78, 5.18, 28.84], [-6.72, 6.62, 31.08], [-6.58, 3.61, 32.51], [-9.14, -5.28, 7.62], [-9.14, 5.27, 9.5], [-2.29, 11.87, 11.38], [-9.14, 5.28, 14.71], [-9.14, -5.28, 16.59], [0.0, 0.0, 18.47], [-9.14, -5.28, 21.77], [-9.14, 5.28, 23.65], [0.0, 0.0, 25.53], [-8.89, 5.49, 28.99], [-9.12, -5.22, 30.64], [-8.78, -7.43, 32.98], [-2.29, 6.59, 7.62], [-9.14, -2.64, 9.5], [-2.29, 3.95, 11.38], [-9.14, -2.64, 14.71], [-2.28, 6.6, 16.59], [-2.28, 3.96, 18.47], [-2.28, 6.6, 21.77], [-9.14, -2.64, 23.65], [-2.28, 3.96, 25.53], [-9.01, -2.69, 28.63], [-2.18, 6.7, 30.18], [-2.36, 4.12, 32.28], [-2.29, -1.32, 7.62], [-2.29, 9.23, 9.5], [-4.57, 7.91, 11.38], [-2.28, 9.23, 14.71], [-2.28, -1.32, 16.59], [-4.57, 7.92, 18.47], [-2.28, -1.32, 21.77], [-2.28, 9.23, 23.65], [-4.57, 7.92, 25.53], [-2.29, 9.48, 28.85], [-2.18, -1.27, 32.55], [-4.02, 7.54, 32.89], [-8.69, -5.23, 52.85], [-4.35, 1.58, 52.85], [-0.36, 0.78, 52.88], [-4.89, -0.42, 52.87], [-1.45, 0.62, 51.35], [-2.42, 3.72, 51.35], [-2.24, -1.09, 51.37], [-2.85, 1.89, 51.37], [-8.76, -5.14, 49.71], [-4.23, 1.61, 49.7], [-0.43, 0.74, 49.7], [-4.85, -0.49, 49.7], [-1.47, 0.59, 48.08], [-2.41, 3.71, 48.08], [-2.23, -1.13, 48.08], [-2.88, 1.89, 48.08], [-8.75, -5.16, 46.45], [-4.23, 1.61, 46.45], [-0.42, 0.73, 46.45], [-4.85, -0.47, 46.45], [-1.47, 0.59, 44.82], [-2.41, 3.71, 44.82], [-2.23, -1.13, 44.82], [-2.88, 1.89, 44.82], [-8.75, -5.16, 43.19], [-4.23, 1.61, 43.19], [-0.42, 0.73, 43.19], [-4.85, -0.47, 43.19], [-1.47, 0.59, 41.56], [-2.41, 3.71, 41.56], [-2.23, -1.13, 41.56], [-2.88, 1.89, 41.56], [-8.75, -5.16, 39.93], [-4.23, 1.61, 39.93], [-0.42, 0.73, 39.93], [-4.85, -0.47, 39.93], [-1.48, 0.6, 38.33], [-2.39, 3.7, 38.33], [-2.21, -1.14, 38.25], [-2.88, 1.88, 38.29], [-8.71, -5.15, 36.62], [-4.22, 1.66, 36.58], [-0.41, 0.73, 36.72], [-4.82, -0.44, 36.72], [-1.58, 0.65, 35.27], [-2.21, 3.58, 35.28], [-2.21, -1.04, 34.9], [-2.82, 1.92, 35.03], [-3.54, 9.61, 52.85], [-6.06, -3.37, 52.85], [-4.36, 7.71, 52.88], [-6.6, -5.37, 52.87], [-5.45, 7.54, 51.35], [-4.13, -1.22, 51.35], [-6.24, 5.83, 51.37], [-4.57, -3.06, 51.37], [-3.62, 9.7, 49.71], [-5.94, -3.34, 49.7], [-4.43, 7.67, 49.7], [-6.57, -5.43, 49.7], [-5.47, 7.52, 48.08], [-4.12, -1.24, 48.08], [-6.23, 5.79, 48.08], [-4.59, -3.06, 48.08], [-3.61, 9.68, 46.45], [-5.94, -3.34, 46.45], [-4.42, 7.66, 46.45], [-6.56, -5.42, 46.45], [-5.47, 7.52, 44.82], [-4.12, -1.24, 44.82], [-6.23, 5.79, 44.82], [-4.59, -3.06, 44.82], [-3.61, 9.68, 43.19], [-5.94, -3.34, 43.19], [-4.42, 7.66, 43.19], [-6.56, -5.42, 43.19], [-5.47, 7.52, 41.56], [-4.12, -1.24, 41.56], [-6.23, 5.79, 41.56], [-4.59, -3.06, 41.56], [-3.61, 9.68, 39.93], [-5.94, -3.34, 39.93], [-4.42, 7.66, 39.93], [-6.56, -5.42, 39.93], [-5.47, 7.53, 38.33], [-4.11, -1.25, 38.33], [-6.2, 5.79, 38.29], [-4.59, -3.07, 38.29], [-3.6, 9.7, 36.57], [-5.93, -3.32, 36.58], [-4.4, 7.69, 36.71], [-6.56, -5.39, 36.75], [-5.63, 7.55, 35.27], [-4.02, -1.29, 35.28], [-6.24, 5.89, 35.06], [-4.52, -2.98, 35.05], [-6.97, -0.28, 52.85], [-2.63, 6.53, 52.85], [-7.79, -2.19, 52.88], [-3.17, 4.53, 52.87], [-8.88, -2.35, 51.35], [-9.84, 0.75, 51.35], [-9.67, -4.06, 51.37], [-10.28, -1.08, 51.37], [-7.05, -0.19, 49.71], [-2.52, 6.55, 49.7], [-7.85, -2.23, 49.7], [-3.14, 4.46, 49.7], [-8.9, -2.38, 48.08], [-9.83, 0.74, 48.08], [-9.65, -4.1, 48.08], [-10.3, -1.08, 48.08], [-7.04, -0.21, 46.45], [-2.51, 6.56, 46.45], [-7.85, -2.24, 46.45], [-3.13, 4.47, 46.45], [-8.9, -2.38, 44.82], [-9.83, 0.74, 44.82], [-9.65, -4.1, 44.82], [-10.3, -1.08, 44.82], [-7.04, -0.21, 43.19], [-2.51, 6.56, 43.19], [-7.85, -2.24, 43.19], [-3.13, 4.47, 43.19], [-8.9, -2.38, 41.56], [-9.83, 0.74, 41.56], [-9.65, -4.1, 41.56], [-10.3, -1.08, 41.56], [-7.04, -0.21, 39.93], [-2.51, 6.56, 39.93], [-7.85, -2.24, 39.93], [-3.13, 4.47, 39.93], [-8.89, -2.37, 38.34], [-9.82, 0.72, 38.34], [-9.64, -4.1, 38.29], [-10.3, -1.1, 38.29], [-6.99, -0.17, 36.59], [-2.54, 6.56, 36.6], [-7.8, -2.19, 36.72], [-3.13, 4.46, 36.68], [-9.09, -2.37, 35.37], [-9.63, 0.58, 35.38], [-9.59, -4.05, 35.07], [-10.26, -1.06, 35.07], [-5.26, 4.67, 52.85], [-10.06, 3.56, 52.85], [-6.07, 2.76, 52.88], [-10.6, 1.56, 52.87], [-7.16, 2.59, 51.35], [-8.13, 5.7, 51.35], [-7.95, 0.89, 51.37], [-8.57, 3.87, 51.37], [-5.33, 4.75, 49.71], [-9.94, 3.59, 49.7], [-6.14, 2.72, 49.7], [-10.57, 1.49, 49.7], [-7.18, 2.57, 48.08], [-8.12, 5.69, 48.08], [-7.94, 0.85, 48.08], [-8.59, 3.86, 48.08], [-5.33, 4.74, 46.45], [-9.94, 3.59, 46.45], [-6.13, 2.71, 46.45], [-10.56, 1.5, 46.45], [-7.18, 2.57, 44.82], [-8.12, 5.69, 44.82], [-7.94, 0.85, 44.82], [-8.59, 3.86, 44.82], [-5.33, 4.74, 43.19], [-9.94, 3.59, 43.19], [-6.13, 2.71, 43.19], [-10.56, 1.5, 43.19], [-7.18, 2.57, 41.56], [-8.12, 5.69, 41.56], [-7.94, 0.85, 41.56], [-8.59, 3.86, 41.56], [-5.33, 4.74, 39.93], [-9.94, 3.59, 39.93], [-6.13, 2.71, 39.93], [-10.56, 1.5, 39.93], [-7.18, 2.58, 38.32], [-8.1, 5.68, 38.35], [-7.93, 0.85, 38.29], [-8.59, 3.86, 38.3], [-5.3, 4.76, 36.57], [-9.96, 3.59, 36.63], [-6.11, 2.75, 36.69], [-10.58, 1.5, 36.71], [-7.37, 2.62, 35.28], [-7.96, 5.56, 35.39], [-7.91, 0.93, 35.06], [-8.59, 3.93, 35.09]], "largest_force_eV_per_A": 0.02}, "notes_on_the_results": {"warnings": ["The joined cell has rearranged, moving an atom of Pb in PbI₂ by 1.8 Å, and another search could end elsewhere.", "The comparison with measurements had no search of the whole zone, and took every spin–orbit shift from r²SCAN, so it doesn't test how the edges of PbI₂ are found here."]}, "run_times": ["structure search with the learned potential PET-MAD and D3 (276 atoms): 834 s on 16 vCPUs (AMD EPYC).", "r²SCAN+rVV10 potentials and edges of a bulk crystal in our DFT code, 2 runs (6 to 8 atoms): 5 s each on 16 vCPUs (AMD EPYC).", "HSE06 band edges of a bulk crystal in our DFT code, 2 runs (6 to 8 atoms): 9 to 16 s each on 16 vCPUs (AMD EPYC).", "r²SCAN+rVV10 relaxation of a slab in our DFT code, 5 runs (84 to 276 atoms): 124 to 1,439 s each on 16 vCPUs (Intel Xeon).", "r²SCAN+rVV10 single point of a slab in our DFT code, 5 runs (84 to 276 atoms): 71 to 1,194 s each on 16 vCPUs (Intel Xeon).", "HSE06 band edges of PbI₂, at listed points and over the zone, in our DFT code (6 atoms): 19 s on 16 vCPUs (Intel Xeon).", "HSE06 band edges of PbI₂ over the zone, without and with spin–orbit coupling, each started from r²SCAN, in our DFT code (6 atoms): 486 s on 16 vCPUs (Intel Xeon).", "HSE06 band edges of AlInN₂, at listed points and over the zone, in our DFT code (8 atoms): 13 s on 16 vCPUs (Intel Xeon)."]}